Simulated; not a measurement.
{"material": "amorphous Si₄₄Y₃₁Sc₂₅ oxynitride with 21% N", "family": "silicate, aluminate and oxynitride glasses", "design": {"Al": 0, "Mg": 0, "Sr": 0, "La": 0, "Y": 31, "Sc": 25, "Ta": 0, "Ti": 0, "nitrogen": 21}, "nominal_atomic_percent": {"Si": 17.21, "Y": 12.13, "Sc": 9.78, "O": 48.1, "N": 12.79}, "method": "One small cell of this glass, which a learned potential quenched from the melt. r²SCAN in the DFT code relaxed the atoms without spin, in a cell whose volume the potential had set, and HSE06 was run on the result. A gap lies between a cell's highest filled and lowest empty levels at Γ, so tail and defect states count. The formation energy is from the elements' crystals and O₂ and N₂ molecules, with no correction. The quench is many orders of magnitude faster than any real melt's, and the glass has no hydrogen or pores, so a deposited film may be denser or lighter. This composition may crystallise, unmix or lose nitrogen when it is really melted.", "check_against_measurements": "None of these values has been checked against measurements.", "atoms_in_the_cell": {"N": 10, "O": 37, "Sc": 7, "Si": 14, "Y": 9}, "shows_crystalline_order": false, "formation_energy_ev_per_atom": -2.927, "r2scan_gap_ev": 3.649, "hse06_gap_ev": 4.618, "relaxation": {"converged": true, "steps": 7, "energy_change_ev": -0.116, "largest_force_left_ev_per_angstrom": 0.037}, "structure_from_the_learned_potential": {"cubic_cell_side_angstrom": 9.968, "positions_angstrom": {"N": [[6.418, 3.842, 4.342], [5.566, 7.782, 2.855], [2.212, 6.657, 6.873], [2.358, 2.909, 8.77], [3.148, 6.998, 1.811], [0.888, 9.939, 4.357], [1.36, 7.357, 9.582], [0.383, 5.002, 8.306], [3.988, 8.487, 9.456], [5.676, 5.352, 1.437]], "O": [[7.512, 2.486, 1.887], [9.574, 0.75, 2.209], [4.483, 1.123, 0.485], [4.222, 4.128, 5.825], [1.165, 3.297, 6.337], [6.047, 5.955, 8.502], [6.525, 8.673, 7.518], [4.918, 3.754, 9.543], [8.619, 7.362, 8.621], [6.573, 9.291, 0.917], [3.106, 1.294, 5.346], [7.348, 1.259, 9.012], [0.235, 0.122, 9.835], [9.712, 2.413, 8.428], [3.124, 5.634, 9.23], [0.876, 5.547, 2.048], [2.07, 9.726, 7.235], [6.889, 0.751, 5.382], [8.887, 2.394, 4.76], [8.894, 4.921, 4.041], [5.201, 1.128, 3.18], [0.669, 8.214, 2.169], [8.357, 7.469, 6.002], [2.887, 3.868, 1.267], [1.628, 6.868, 4.197], [0.117, 3.342, 1.265], [4.245, 8.828, 5.844], [7.733, 9.054, 3.312], [1.706, 3.451, 3.528], [7.964, 3.965, 6.569], [7.592, 4.448, 9.752], [5.712, 6.361, 5.681], [8.12, 7.15, 1.49], [4.248, 5.464, 3.702], [9.138, 9.554, 7.174], [4.509, 0.901, 7.486], [2.337, 0.178, 1.902]], "Sc": [[7.897, 1.115, 3.405], [8.268, 5.351, 8.036], [8.968, 1.726, 0.354], [4.404, 9.651, 1.93], [9.595, 8.26, 0.25], [1.18, 1.931, 4.808], [5.716, 0.085, 9.097]], "Si": [[1.603, 6.921, 2.603], [1.54, 6.209, 8.334], [3.274, 3.969, 9.612], [0.941, 3.416, 7.983], [5.299, 4.992, 4.929], [6.028, 5.009, 9.795], [7.032, 8.231, 2.064], [3.446, 0.144, 6.48], [4.709, 6.388, 2.389], [2.962, 7.345, 0.138], [0.907, 9.826, 2.695], [8.119, 8.302, 7.386], [8.063, 3.873, 4.919], [1.398, 3.954, 2.012]], "Y": [[8.361, 4.873, 1.926], [0.771, 8.343, 5.865], [8.213, 1.569, 7.077], [2.224, 5.018, 5.287], [2.375, 0.563, 9.366], [5.369, 2.792, 1.75], [4.51, 7.191, 7.465], [6.392, 8.45, 5.02], [5.134, 2.038, 5.259]]}}, "structure_relaxed_by_dft": {"cubic_cell_side_angstrom": 9.968, "positions_angstrom": {"N": [[6.415, 3.822, 4.356], [5.568, 7.794, 2.832], [2.235, 6.631, 6.888], [2.34, 2.91, 8.773], [3.156, 7.004, 1.822], [0.869, 9.935, 4.349], [1.385, 7.41, 9.56], [0.364, 5.011, 8.322], [4.042, 8.468, 9.474], [5.697, 5.342, 1.443]], "O": [[7.526, 2.474, 1.897], [9.568, 0.728, 2.188], [4.491, 1.107, 0.499], [4.222, 4.148, 5.828], [1.141, 3.301, 6.343], [6.024, 5.961, 8.488], [6.55, 8.697, 7.504], [4.909, 3.761, 9.539], [8.602, 7.377, 8.655], [6.604, 9.337, 0.94], [3.092, 1.312, 5.378], [7.334, 1.281, 8.988], [0.191, 0.115, 9.807], [9.704, 2.399, 8.428], [3.08, 5.632, 9.248], [0.89, 5.536, 2.042], [2.075, 9.708, 7.241], [6.89, 0.77, 5.363], [8.904, 2.414, 4.741], [8.859, 4.948, 4.021], [5.136, 1.149, 3.189], [0.67, 8.194, 2.172], [8.373, 7.363, 6.075], [2.891, 3.855, 1.268], [1.624, 6.859, 4.2], [0.125, 3.331, 1.262], [4.233, 8.852, 5.827], [7.719, 9.06, 3.339], [1.705, 3.444, 3.524], [7.988, 3.979, 6.554], [7.574, 4.458, 9.732], [5.711, 6.368, 5.659], [8.126, 7.172, 1.505], [4.253, 5.464, 3.697], [9.138, 9.525, 7.123], [4.518, 0.867, 7.499], [2.309, 0.171, 1.873]], "Sc": [[7.933, 1.113, 3.423], [8.264, 5.377, 8.002], [8.951, 1.726, 0.346], [4.386, 9.67, 1.944], [9.614, 8.25, 0.247], [1.181, 1.923, 4.804], [5.735, 0.083, 9.114]], "Si": [[1.611, 6.909, 2.607], [1.542, 6.207, 8.35], [3.271, 3.968, 9.611], [0.921, 3.417, 7.991], [5.304, 4.99, 4.925], [6.021, 5.022, 9.785], [7.039, 8.255, 2.071], [3.443, 0.154, 6.489], [4.731, 6.385, 2.39], [2.985, 7.364, 0.15], [0.899, 9.81, 2.685], [8.128, 8.282, 7.391], [8.068, 3.881, 4.908], [1.405, 3.942, 2.007]], "Y": [[8.375, 4.908, 1.91], [0.782, 8.326, 5.864], [8.232, 1.552, 7.051], [2.238, 5.015, 5.302], [2.343, 0.531, 9.373], [5.394, 2.775, 1.76], [4.502, 7.198, 7.451], [6.388, 8.462, 5.022], [5.133, 2.044, 5.279]]}}, "run_times": ["a learned potential's quench at 7 K/ps in LAMMPS, 4 melts to a run, 4 runs (399 to 401 atoms): 4,269 to 4,955 s each on 4 vCPUs (AMD EPYC).", "a learned potential's quench of 6 small cells in LAMMPS (79 atoms): 238 s on 4 vCPUs (AMD EPYC).", "r²SCAN relaxation, 6 runs (77 to 82 atoms): 20 to 61 s each on 16 vCPUs (AMD EPYC, Intel Xeon).", "r²SCAN single point, 6 runs (77 to 82 atoms): 6 to 16 s each on 16 vCPUs (AMD EPYC, Intel Xeon).", "HSE06 single point, 6 runs (77 to 82 atoms): 16 to 40 s each on 16 vCPUs (AMD EPYC, Intel Xeon)."]}